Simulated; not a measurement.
{"material": "P4₂/mnm GeO₂(100) on I4/mmm Ba₄As₂O(110)", "family": "junctions of semiconductors and insulators", "design": {"substrate": "Ba4As2O", "film": "GeO2", "fit": 1}, "method": "One abrupt interface between two stoichiometric slabs in vacuum, at 0 K, with the film strained to the substrate. Indices are on the axes of each space group's standard setting. Each crystal was relaxed beforehand in r²SCAN+rVV10 in VASP. The learned potential PET-MAD ranked its faces and endings, and with D3 chose the arrangement, and but for magnetic metals and some other magnets set the film's thinning and inner displacements and each slab's far face, which DFT holds as they are. r²SCAN+rVV10 in our DFT code (PAW, 480 eV, dipole correction) relaxed up to 6 Å on each side of the interface, and the same atoms of each slab alone, for up to three pairs of endings. The values are those of the pair with the highest work of separation less the cost of its two cuts, which is the potential's less what the bare slabs gain in DFT. Band edges are those of the unstrained bulk crystals in HSE06, plus any spin–orbit shift from r²SCAN in VASP, lined up by the atoms' potentials in each slab's middle, and followed to the interface along any field there.", "check_against_measurements": {"summary": "The valence offsets were compared with published measurements on 103 pairs, whatever face was measured, and the conduction offsets on 40, many of them derived from measured gaps. They were 0.91 and 0.93 eV off (root mean square). Half of the valence offsets were within 0.38 eV, but 19 missed by over 1 eV, and the worst by 3.9 eV. Sorted afterwards, those with a face that is said to be made neutral by a partly filled plane, or with a warning of a field, did no better than predicting no change, and those with a gap of over 6 eV were about 1.2 eV off. The work and the dipole are unchecked. About a fifth of the library was added after this comparison: most of its magnets, ordered alloys and semimetals, every crystal of over 24 atoms, and those with Pr, Nd or a noble gas.", "properties": {"valence offset": {"bar": "missed, with a mean error in a change of 0.92 eV, against a bar of 0.35 and 1.76 for predicting no change", "least_change_taken_as_resolved": "0.95 eV"}, "conduction offset": {"bar": "missed, with a mean error in a change of 0.70 eV, against a bar of 0.35 and 1.42 for predicting no change", "least_change_taken_as_resolved": "0.95 eV"}}}, "known_limit": "Our DFT code often warns that a k-mesh, which is shifted off Γ, lacks the crystal's symmetry. For 107 bulk crystals with that warning, the HSE06 gaps were within 0.1 eV of VASP's. Its effect on the slabs is untested.", "warnings": ["Nothing tests how far the two crystals would react in time, or whether this interface could be grown. Other faces, endings or oxygen contents can give very different values."], "caution": "Some of these results are doubtful; see the notes after them.", "substrate": {"formula": "Ba4As2O", "space_group": "I4/mmm", "lattice_lengths_A": [5.136, 5.136, 17.242], "face": "(110)", "cells_in_the_ending": 1, "outer_planes_before_relaxing": "Ba, Ba₂As₂O at 1.8 Å (the cut goes through a plane of Ba₂, and leaves it partly filled, with Ba)", "on_the_relaxed_bare_face": "each element's outermost atom lies at a depth of 0.0 Å for Ba, 1.4 Å for O and 1.8 Å for As", "hse06_gap_eV": 1.13, "r2scan_rvv10_gap_without_spin_orbit_coupling_eV": 0.94, "spin_orbit_coupling_included": true, "bare_ionisation_energy_eV": 2.25, "bare_electron_affinity_eV": 1.11}, "film": {"formula": "GeO2", "space_group": "P4_2/mnm", "lattice_lengths_A": [4.4, 4.4, 2.875], "face": "(100)", "cells_in_the_ending": 1, "outer_planes_before_relaxing": "O, Ge at 0.9 Å, O at 1.7 Å, O at 2.2 Å", "on_the_relaxed_bare_face": "each element's outermost atom lies at a depth of 0.0 Å for O and 1.0 Å for Ge", "note": "The lattice lengths are the unstrained crystal's, and the bare levels the strained film's.", "hse06_gap_eV": 3.75, "r2scan_rvv10_gap_without_spin_orbit_coupling_eV": 2.51, "spin_orbit_coupling_included": true, "bare_ionisation_energy_eV": 9.71, "bare_electron_affinity_eV": 5.96}, "fit": "5 cells of GeO₂(100) on 1 of Ba₄As₂O(110), with [012] along [1-10], in 62.6 Å² and 169 atoms; the film is strained by +2.9% and −3.8% in the plane and +0.6% along its normal", "values": {"valence_offset_eV": -4.62, "conduction_offset_eV": -2.01, "work_of_separation_J_per_m2": 0.62, "shortest_distance_across_A": 2.72, "interface_dipole_eV": 2.84, "alignment": "a broken gap (type III), with the lower conduction edge in GeO₂ and the higher valence edge in Ba₄As₂O"}, "standard_errors": {"valence_offset_eV": 0.2, "conduction_offset_eV": 0.2, "interface_dipole_eV": 0.2}, "definitions": {"valence_offset_eV": "The film's valence edge less the substrate's.", "conduction_offset_eV": "The film's conduction edge less the substrate's.", "work_of_separation_J_per_m2": "The energy to part the interface into two relaxed slabs, with the film still strained.", "shortest_distance_across_A": "The shortest distance between an atom of the substrate and one of the film.", "interface_dipole_eV": "How far joining raises the film's levels against the substrate's, from where a common vacuum level puts them.", "standard_errors": "Rough allowances for tied endings, a field in a slab, charge in r²SCAN's bands or a semimetal's gap on the k-mesh. They aren't statistical, and leave out the method's own error."}, "search": ["the learned potential PET-MAD, with D3's dispersion, relaxed 32 placings, and has a work of separation of 0.93 J/m² for this one", "Ba₄As₂O ends, before relaxing and in one cell of its face, in Ba, Ba₂As₂O at 1.8 Å (the cut goes through a plane of Ba₂, and leaves it partly filled, with Ba)", "GeO₂ ends, before relaxing and in one cell of its face, in O, Ge at 0.9 Å, O at 1.7 Å, O at 2.2 Å"], "other_endings": [], "bonding": "shortest distance across 2.72 Å (O–Ba, the film's atom first); contacts within 1.17 times their covalent radii and 0.7 Å of both atoms' shortest: O–Ba 8.0 per nm² at 2.72–3.24 Å", "structure": {"cell_A": [[7.264, 0.0, 0.0], [-3.632, 8.621, 0.0], [0.0, 0.0, 57.6]], "symbols": "Ba Ba Ba As As O Ba Ba Ba Ba As As O Ba Ba Ba Ba As As O Ba Ba Ba Ba As As O Ba Ba Ba Ba As As O Ba Ba Ba Ba As As O Ba Ba Ba Ba As As O Ba O Ge O O Ge O O Ge O O Ge O O Ge O O Ge O O Ge O O Ge O O Ge O O Ge O O Ge O O Ge O O Ge O O Ge O O Ge O O Ge O O Ge O O Ge O O Ge O O Ge O O Ge O O Ge O O Ge O O Ge O O Ge O O Ge O O Ge O O Ge O O Ge O O Ge O O Ge O O Ge O O Ge O O Ge O O Ge O O Ge O O Ge O O Ge O O Ge O O Ge O", "substrate_atoms": 49, "positions_from_the_learned_potential_A": [[1.39, 8.48, 6.75], [0.07, 3.03, 8.56], [3.74, 5.65, 8.49], [0.13, 6.15, 8.55], [3.86, 2.34, 8.54], [3.34, 8.26, 8.15], [-1.67, 8.59, 9.76], [1.99, 8.6, 10.3], [3.59, 3.02, 11.94], [-0.05, 5.65, 11.97], [3.69, 6.25, 11.97], [0.09, 2.34, 11.91], [-0.05, 8.45, 11.85], [5.45, 0.0, 13.7], [1.82, 0.0, 13.7], [-0.0, 3.02, 15.52], [3.63, 5.6, 15.52], [0.0, 6.28, 15.52], [3.63, 2.34, 15.52], [0.0, 0.0, 15.52], [1.82, 0.0, 17.33], [5.45, 0.0, 17.33], [3.63, 3.02, 19.15], [-0.0, 5.6, 19.15], [3.63, 6.28, 19.15], [0.0, 2.34, 19.15], [3.63, 0.0, 19.15], [5.45, 0.0, 20.97], [1.82, 0.0, 20.97], [-0.0, 3.02, 22.78], [3.63, 5.6, 22.78], [0.0, 6.28, 22.78], [3.63, 2.34, 22.78], [0.0, 0.0, 22.78], [1.82, 0.0, 24.6], [5.45, 0.0, 24.6], [3.6, 3.07, 26.55], [-0.12, 5.58, 26.35], [3.68, 6.23, 26.07], [0.08, 2.26, 26.37], [-0.03, 8.27, 26.41], [2.05, 8.35, 28.02], [-1.67, 8.5, 28.54], [0.12, 3.0, 29.96], [3.9, 5.65, 30.65], [0.09, 6.08, 29.73], [3.91, 2.32, 29.7], [3.46, 8.06, 30.08], [1.4, 8.46, 31.54], [2.7, 2.73, 50.85], [3.46, 4.0, 49.86], [1.67, 3.96, 49.08], [4.27, 3.03, 48.5], [3.77, 1.45, 47.67], [2.49, 5.11, 46.8], [2.86, 2.52, 46.32], [3.4, 4.04, 45.45], [1.77, 3.84, 44.57], [4.31, 2.98, 44.11], [3.77, 1.45, 43.23], [2.5, 5.1, 42.36], [2.86, 2.52, 41.9], [3.4, 4.04, 41.02], [1.77, 3.84, 40.14], [4.31, 2.98, 39.68], [3.77, 1.45, 38.81], [2.49, 5.12, 37.89], [2.86, 2.52, 37.4], [3.39, 4.07, 36.6], [1.73, 3.9, 35.68], [4.2, 3.13, 35.12], [3.77, 1.45, 34.46], [2.3, 5.39, 33.3], [0.52, 1.01, 50.85], [1.28, 2.27, 49.86], [-0.51, 2.23, 49.08], [2.09, 1.31, 48.5], [-2.04, 8.35, 47.67], [0.31, 3.38, 46.8], [0.68, 0.8, 46.32], [1.23, 2.31, 45.45], [-0.41, 2.11, 44.57], [2.14, 1.25, 44.11], [-2.04, 8.35, 43.23], [0.32, 3.38, 42.36], [0.68, 0.79, 41.9], [1.23, 2.31, 41.02], [-0.41, 2.11, 40.14], [2.14, 1.25, 39.68], [-2.04, 8.35, 38.81], [0.31, 3.4, 37.88], [0.68, 0.8, 37.41], [1.21, 2.35, 36.6], [-0.46, 2.18, 35.72], [2.0, 1.39, 35.13], [-2.02, 8.31, 34.4], [0.14, 3.57, 33.34], [4.87, 4.45, 50.85], [-1.63, 5.72, 49.86], [3.84, 5.68, 49.08], [-0.82, 4.76, 48.5], [-1.32, 3.18, 47.67], [-2.59, 6.83, 46.8], [5.04, 4.24, 46.32], [-1.68, 5.76, 45.45], [3.95, 5.56, 44.57], [-0.77, 4.7, 44.11], [-1.32, 3.18, 43.23], [-2.59, 6.83, 42.36], [5.04, 4.24, 41.9], [-1.68, 5.76, 41.02], [3.95, 5.56, 40.14], [-0.77, 4.7, 39.68], [-1.32, 3.18, 38.81], [-2.6, 6.84, 37.89], [5.04, 4.24, 37.4], [-1.69, 5.78, 36.6], [3.91, 5.62, 35.7], [-0.88, 4.83, 35.11], [-1.27, 3.14, 34.41], [-2.81, 7.07, 33.34], [-0.21, 6.18, 50.85], [0.55, 7.44, 49.86], [-1.24, 7.4, 49.08], [1.36, 6.48, 48.5], [0.86, 4.9, 47.67], [-0.41, 8.55, 46.8], [-0.05, 5.97, 46.32], [0.5, 7.49, 45.45], [-1.13, 7.29, 44.57], [1.41, 6.42, 44.11], [0.86, 4.9, 43.23], [-0.41, 8.55, 42.36], [-0.05, 5.96, 41.9], [0.5, 7.49, 41.02], [-1.13, 7.29, 40.14], [1.41, 6.42, 39.68], [0.86, 4.9, 38.81], [-0.42, 8.57, 37.89], [-0.05, 5.97, 37.41], [0.48, 7.51, 36.6], [-1.18, 7.34, 35.7], [1.29, 6.56, 35.12], [0.9, 4.86, 34.36], [3.06, 0.15, 33.4], [1.97, 7.9, 50.85], [6.36, 0.55, 49.86], [4.57, 0.51, 49.08], [3.54, 8.21, 48.5], [3.04, 6.63, 47.67], [5.4, 1.66, 46.8], [2.13, 7.69, 46.32], [6.31, 0.59, 45.45], [4.68, 0.39, 44.57], [3.59, 8.15, 44.11], [3.04, 6.63, 43.23], [5.4, 1.65, 42.36], [2.13, 7.69, 41.9], [6.31, 0.59, 41.02], [4.68, 0.39, 40.14], [3.59, 8.15, 39.68], [3.04, 6.63, 38.81], [5.39, 1.67, 37.89], [2.13, 7.69, 37.41], [6.3, 0.62, 36.61], [4.63, 0.45, 35.72], [3.47, 8.29, 35.13], [3.07, 6.6, 34.44], [5.23, 1.84, 33.41]], "relaxed_positions_A": [[1.39, 8.48, 6.75], [0.07, 3.03, 8.56], [3.74, 5.65, 8.49], [0.13, 6.15, 8.55], [3.86, 2.34, 8.54], [3.34, 8.26, 8.15], [-1.67, 8.59, 9.76], [1.99, 8.6, 10.3], [3.59, 3.02, 11.94], [-0.05, 5.65, 11.97], [3.69, 6.25, 11.97], [0.09, 2.34, 11.91], [-0.05, 8.45, 11.85], [5.45, 0.0, 13.7], [1.82, 0.0, 13.7], [0.0, 3.02, 15.52], [3.63, 5.6, 15.52], [0.0, 6.28, 15.52], [3.63, 2.34, 15.52], [0.0, 0.0, 15.52], [1.82, 0.0, 17.33], [5.45, 0.0, 17.33], [3.63, 3.02, 19.15], [0.0, 5.6, 19.15], [3.63, 6.28, 19.15], [0.0, 2.34, 19.15], [3.63, 0.0, 19.15], [5.45, 0.0, 20.97], [1.82, 0.0, 20.97], [0.0, 3.02, 22.78], [3.63, 5.6, 22.78], [0.0, 6.28, 22.78], [3.63, 2.34, 22.78], [0.0, 0.0, 22.78], [1.82, 0.0, 24.6], [5.45, 0.0, 24.6], [3.59, 3.06, 26.56], [-0.11, 5.6, 26.39], [3.7, 6.23, 26.15], [0.09, 2.25, 26.45], [-0.03, 8.3, 26.45], [2.03, 8.35, 28.05], [-1.68, 8.53, 28.52], [0.17, 2.95, 30.1], [3.98, 5.7, 30.65], [0.08, 6.06, 29.78], [3.93, 2.34, 29.76], [3.5, 8.16, 30.12], [1.43, 8.44, 31.54], [2.67, 2.74, 50.81], [3.43, 4.0, 49.81], [1.64, 3.96, 49.04], [4.24, 3.04, 48.45], [3.74, 1.46, 47.62], [2.47, 5.11, 46.76], [2.84, 2.53, 46.28], [3.38, 4.05, 45.4], [1.75, 3.85, 44.53], [4.29, 2.98, 44.07], [3.75, 1.46, 43.19], [2.47, 5.11, 42.31], [2.84, 2.52, 41.85], [3.38, 4.05, 40.98], [1.75, 3.85, 40.1], [4.29, 2.98, 39.64], [3.75, 1.46, 38.76], [2.47, 5.11, 37.88], [2.84, 2.52, 37.38], [3.37, 4.06, 36.55], [1.7, 3.91, 35.66], [4.18, 3.13, 35.09], [3.76, 1.45, 34.4], [2.33, 5.36, 33.27], [0.49, 1.01, 50.81], [1.25, 2.28, 49.81], [-0.54, 2.24, 49.04], [2.07, 1.32, 48.45], [-2.07, 8.36, 47.62], [0.29, 3.39, 46.76], [0.66, 0.8, 46.28], [1.2, 2.32, 45.4], [-0.43, 2.12, 44.53], [2.11, 1.26, 44.07], [-2.06, 8.36, 43.19], [0.29, 3.39, 42.31], [0.66, 0.8, 41.85], [1.2, 2.32, 40.98], [-0.43, 2.12, 40.1], [2.11, 1.26, 39.64], [-2.06, 8.36, 38.76], [0.3, 3.39, 37.88], [0.66, 0.8, 37.39], [1.19, 2.35, 36.54], [-0.48, 2.19, 35.69], [1.99, 1.38, 35.1], [-2.03, 8.31, 34.34], [0.12, 3.56, 33.28], [4.85, 4.46, 50.81], [-1.65, 5.73, 49.81], [3.82, 5.69, 49.04], [-0.84, 4.77, 48.45], [-1.34, 3.19, 47.62], [-2.61, 6.84, 46.76], [5.01, 4.25, 46.28], [-1.7, 5.77, 45.4], [3.93, 5.57, 44.53], [-0.79, 4.71, 44.07], [-1.34, 3.18, 43.19], [-2.61, 6.84, 42.31], [5.02, 4.25, 41.85], [-1.7, 5.77, 40.98], [3.93, 5.57, 40.1], [-0.79, 4.71, 39.64], [-1.34, 3.18, 38.76], [-2.61, 6.83, 37.88], [5.02, 4.24, 37.38], [-1.69, 5.77, 36.54], [3.89, 5.63, 35.69], [-0.89, 4.83, 35.07], [-1.29, 3.14, 34.35], [-2.81, 7.04, 33.31], [-0.23, 6.19, 50.81], [0.53, 7.45, 49.81], [-1.26, 7.41, 49.04], [1.34, 6.49, 48.45], [0.84, 4.91, 47.62], [-0.44, 8.56, 46.76], [-0.07, 5.98, 46.28], [0.48, 7.49, 45.4], [-1.16, 7.29, 44.53], [1.39, 6.43, 44.07], [0.84, 4.91, 43.19], [-0.43, 8.56, 42.31], [-0.07, 5.97, 41.85], [0.48, 7.49, 40.98], [-1.16, 7.29, 40.1], [1.39, 6.43, 39.64], [0.84, 4.91, 38.76], [-0.43, 8.56, 37.88], [-0.06, 5.96, 37.38], [0.47, 7.5, 36.54], [-1.2, 7.34, 35.68], [1.28, 6.56, 35.08], [0.88, 4.86, 34.28], [3.05, 0.15, 33.36], [1.95, 7.91, 50.81], [6.34, 0.55, 49.81], [4.55, 0.51, 49.04], [3.52, 8.22, 48.45], [3.02, 6.63, 47.62], [5.38, 1.67, 46.76], [2.11, 7.7, 46.28], [6.29, 0.6, 45.4], [4.65, 0.4, 44.53], [3.57, 8.16, 44.07], [3.02, 6.63, 43.19], [5.38, 1.66, 42.31], [2.11, 7.7, 41.85], [6.29, 0.6, 40.98], [4.65, 0.4, 40.1], [3.57, 8.16, 39.64], [3.02, 6.63, 38.76], [5.38, 1.66, 37.88], [2.12, 7.69, 37.38], [6.29, 0.61, 36.56], [4.6, 0.46, 35.7], [3.46, 8.29, 35.1], [3.06, 6.59, 34.39], [5.23, 1.82, 33.38]], "largest_force_eV_per_A": 0.048}, "notes_on_the_results": {"warnings": ["Ba₄As₂O's bare levels, and so the dipole, are those of its partly filled plane, and may be far from a real surface's. So may the line-up, where the crystals hardly bond.", "The slab of GeO₂ carries a field, by which its levels are put 0.38 eV lower at the interface than in its middle. The values are less sure for that.", "In r²SCAN's narrower gaps the two crystals' bands overlap, so charge that passes between them may make the offsets too small."]}, "run_times": ["structure search with the learned potential PET-MAD and D3 (169 atoms): 832 s on 16 vCPUs (AMD EPYC).", "r²SCAN+rVV10 potentials and edges of a bulk crystal in our DFT code, 2 runs (6 to 7 atoms): 4 to 6 s each on 16 vCPUs (AMD EPYC).", "HSE06 band edges of a bulk crystal in our DFT code, 2 runs (6 to 7 atoms): 5 to 10 s each on 16 vCPUs (AMD EPYC).", "r²SCAN+rVV10 relaxation of a slab in our DFT code, 3 runs (49 to 169 atoms): 48 to 481 s each on 16 vCPUs (AMD EPYC, Intel Xeon).", "r²SCAN+rVV10 single point of a slab in our DFT code, 3 runs (49 to 169 atoms): 47 to 383 s each on 16 vCPUs (AMD EPYC, Intel Xeon)."]}